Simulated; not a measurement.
{"material": "Fd-3m TiW(100) [bcc (100)] on I4/mmm XeF₂(101)", "family": "metals on semiconductors and insulators", "design": {"substrate": "XeF2", "film": "TiW", "fit": 1}, "method": "Our DFT code. r²SCAN+rVV10 with PAW at 480 eV and a dipole correction, on two stoichiometric slabs that meet at one interface, in vacuum. A metal's slab is about 12 Å thick, and another's about 18 to 22 Å, or less in the densest crystals. The learned potential PET-MAD, with D3, thins the strained film, relaxes each slab's far face, and searches the placings of a few stored endings. It moves a magnetic metal, and some other magnets, only as a whole, and those thin as a usual metal does. For up to three pairs of endings, DFT then relaxes up to 6 Å on each side of the interface, with the rest of the film rigid, and the same atoms of each slab alone. The values are those of the pair with the highest work of separation less the cost of its two cuts, which is the potential's less what the bare slabs gain in DFT. Band edges are the unstrained bulk crystals' in HSE06, plus spin–orbit shifts from r²SCAN in VASP where an element is as heavy as Cu (in a magnet, only with Se, Br, Te or I). They are lined up by the atoms' potentials in each slab's middle, and followed to the interface along any field there. Where a metal's carriers enter r²SCAN's own bands, they are read just behind the relaxed atoms. The crystals were relaxed once beforehand in VASP's r²SCAN+rVV10, and PET-MAD ranked their faces.", "check_against_measurements": {"summary": "The barriers were compared with published measurements on 249 pairs, whatever face was measured and with a pair's two barriers related by its measured gap, and were 0.45 eV off for electrons and 0.53 for holes (root mean square), with the largest misses on wide gaps. Their differences between two substrates under one metal beat predicting none, though for electrons only narrowly without the gaps of over 5 eV, but those between two metals on one substrate didn't: they were 0.44 eV off against 0.38, though 70% of those measured at 0.2 eV or more had the right sign. The works were compared with those of 62 pairs, mostly from liquid drops on ceramics or glass and then raised by 28% (the median by which the solid metals' calculated surface energies exceed their liquids' measured surface tensions), and were 0.76 J/m² too high on average, most of all on nitrides, SiC and diamond, and their differences were worse than predicting none (1.04 against 0.54 J/m²). The dipole is unchecked. Where two metals' barriers were calculated to differ by 0.65 eV or more, the measured difference was typically a third of that, so a ranking of metals is the calculation's, and may not hold in real contacts. The 25 electron barriers that were calculated at 0.6 eV or less, with 1.5 eV or more for holes, were 0.5 eV too low on average. About a fifth of the library was added after this comparison: most of its magnets, ordered alloys and semimetals, every crystal of over 24 atoms, and those with Pr, Nd or a noble gas. Eleven electron barriers with those metals, seven of them Cr's, were then 0.77 eV off, or 0.43 without Cr on BN, which was 2.2 eV too low. Three more were stopped unfinished.", "properties": {"electron barrier": {"bar": "missed, with an error in a change of substrate of 0.63 eV, against a bar of 0.40 and 1.31 for predicting no change", "least_change_taken_as_resolved": "0.65 eV"}, "hole barrier": {"bar": "missed, with an error in a change of substrate of 0.80 eV, against a bar of 0.40 and 1.71 for predicting no change", "least_change_taken_as_resolved": "0.8 eV"}}, "failed": {"a barrier's change between two metals on one substrate": "an error of 0.44 eV, against a bar of 0.40 and 0.38 for predicting no change", "work of separation": "an error in a change of 1.04 J/m², against a bar of 0.45 and 0.54 for predicting no change"}}, "known_limit": "Against measurements of liquid metals on crystals with a gap, this method's works of separation did worse than predicting no change. They are those of ideal, clean faces, and can be many times the measured ones, above all on diamond, SiC and nitrides. Our DFT code often warns that a k-mesh, which is shifted off Γ, lacks the crystal's symmetry. For 107 bulk crystals with that warning, the HSE06 gaps were within 0.1 eV of VASP's. Its effect on the slabs is untested.", "no_result": "In the learned potential PET-MAD the two crystals' atoms mix at once, so the search found no abrupt interface.", "run_times": ["HSE06 band edges of a bulk crystal in our DFT code (3 atoms): 7 s on 16 vCPUs (AMD EPYC).", "r²SCAN+rVV10 potentials and edges of a bulk crystal in our DFT code (3 atoms): 5 s on 16 vCPUs (AMD EPYC)."]}